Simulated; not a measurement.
{"subject": "Diffusion of Sn in place of Si, with one Si vacancy, along the Σ11 (113)[1-10] symmetric tilt boundary of NiSi2 (fluorite)", "series": ["Vacancies, alone or with a guest, diffusing along the Σ11 (113)[1-10] symmetric tilt boundary of NiSi2 (fluorite), in which the moving element changes", "Diffusion of Sn in place of Si, with one Si vacancy, along grain boundaries of NiSi2 (fluorite), in which the boundary changes"], "method": "Plane-wave PAW r²SCAN, at a cutoff of 480 eV, with no spin–orbit coupling, zero-point energy, tunnelling or entropy. The periodic cell has 126 sites and one defect, 8.5 Å from its images. Its size is fixed, as are the atoms at its second boundary, 11.7 Å away. The perfect crystal's cell has 96 sites, and meshes that are about as dense. A learned potential proposed the defect's forms and the hops between them, some of several atoms at once, within about 4.5 Å of the boundary. An optimiser of ours then relaxed on r²SCAN's forces the forms that might be lowest, and the forms and saddles of the lowest routes, aiming at 0.03 eV/Å, on 5 k-points and with a Gaussian smearing of 0.25 eV. Those runs had no spin. It passed by those of the host's hops that the potential, corrected by the case's DFT results, put about 0.3 eV or more under their route's top. For some lesser hop it found only a path that stays under the route's top, and no saddle. Hops in which atoms pass from site to site in a ring round the cell, or that take an antisite about half its width from the rest of the defect, were left out. Each relaxed hop was traced from end to end, in steps that move no atom by more than about 1 Å, so a short one may have no points but its ends and its top. No frequencies were calculated. Each energy is a single point on 35 k-points, with a search for lower electronic states, extrapolated from a smearing of 0.15 eV. There the program solves a few k-points and interpolates to the rest, and the search's trials take a coarser mesh. The other methods are such single points on r²SCAN's deciding structures, on 35 k-points, scaled to their own volume of NiSi2: PBEsol (360 eV, lengths × 1.0007) and RPBE (360 eV, lengths × 1.0174). Lengths, charges and moments are r²SCAN's. A route is a chain of hops that carries Sn on without end, at least partly along the named direction, and its migration barrier is its highest point over that defect's lowest form. A guest and its vacancy or extra atom travel together, within about half the cell's width, so routes on which they part are left out. Of the host's atoms only Si was sent from site to site, so forms and routes with antisites weren't sought, though any that turned up count. They could raise or lower the barrier. Each migration barrier counts from the lowest state in its own cell, so where the boundary binds the mover it can have a higher one than the crystal and still carry more.", "known_errors": "In random cases without a gap, a second search, twice as hard and on another potential, changed the easiest direction's value by 0.03 eV on average (2% of the mean value), and by over 0.1 eV in 4 of 32, and the other direction's by 0.02 eV on average (1% of the mean value), and by over 0.1 eV in 3 of 32. In tests, mostly of metals' grain boundaries, a new search in a cell of about twice the area changed the easiest direction's value by 0.15 eV on average (8% of the mean value), and by over 0.1 eV in 7 of 12, and the other direction's by 0.13 eV on average (6% of the mean value), and by over 0.1 eV in 3 of 11. One ordered boundary or interface at 0 K isn't a real one, which is more disordered and has many routes. ", "lab_check": "Too few measurements could be compared to pass or fail our migration barriers in conducting compounds. The mean error of r²SCAN was 1.56 eV for 3 loosely measured activation energies of guests in films of TiN (205% of their size, with all of ours too high). Such measurements disagree widely, and a film may have open gaps between its grains.", "clean_boundary": {"method": "r²SCAN", "crystal": "fluorite", "sigma": 11, "disorientation_deg": 50.48, "energy_J_m2": 0.734, "excess_volume_A": 0.31, "work_of_separation_J_m2": 2.15, "roomiest_hole_radius_A": 2.31, "roomiest_hole_radius_in_the_bulk_A": 2.33, "repeat_in_coincidence_cells": 1, "found_by": "A search of 2,707 trials on interatomic potentials, ranked by the learned PET-MAD, varied the grains' slide, the boundary's number of atoms and its repeat, at the crystal's composition. r²SCAN relaxed the lowest candidates, and this is the lowest of those that ended soundly, or the simplest that ties with it.", "parted_faces": "That work of separation is to the faces that its cut leaves. "}, "in_the_perfect_crystal": [{"defect": "Sn in place of Si, with one Si vacancy", "searched": {"PET-MAD": {"starts": 101, "forms": 7, "paths": 9}, "r²SCAN": {"forms": 2, "paths": 2}}, "forms": [{"form": "A", "Sn": {"neighbours_A": {"Ni": [2.42, 2.42, 2.56, 2.56], "Si": [2.77, 2.77, 2.77, 2.77, 2.98]}, "next_atom_beyond_those_A": 3.58, "Voronoi_volume_A3": 17.6, "from_the_nearest_Si_site_A": 0.27, "Bader_charge_e": 0.59}, "emptiest_Si_site_before_it_was_emptied": {"neighbours_A": {"Ni": [2.33, 2.33, 2.33, 2.33], "Si": [2.69, 2.69, 2.69, 2.69, 2.69, 2.69]}, "next_atom_beyond_those_A": 3.81, "Voronoi_volume_A3": 14.0}, "nearest_atom_to_that_site_now_A": 2.41, "Sn_to_that_A": 2.42, "over_the_lowest_form_eV": {"r²SCAN": 0.0}}, {"form": "B", "Sn": {"neighbours_A": {"Ni": [2.43, 2.46, 2.46, 2.48], "Si": [2.76, 2.76, 2.76, 2.77, 2.77, 2.77]}, "next_atom_beyond_those_A": 3.82, "Voronoi_volume_A3": 15.6, "from_the_nearest_Si_site_A": 0.02, "Bader_charge_e": 0.59}, "emptiest_Si_site_before_it_was_emptied": {"neighbours_A": {"Ni": [2.33, 2.33, 2.33, 2.33], "Si": [2.69, 2.69, 2.69, 2.69, 2.69, 2.69]}, "next_atom_beyond_those_A": 3.81, "Voronoi_volume_A3": 14.0}, "nearest_atom_to_that_site_now_A": 2.4, "Sn_to_that_A": 3.79, "over_the_lowest_form_eV": {"r²SCAN": 0.51}}], "main_hops": [{"hop": 1, "between_forms": ["A", "A"], "atoms_that_move_A": [["Sn", 2.15]], "Sn_at_the_top": {"neighbours_A": {"Ni": [2.3, 2.3]}, "next_atom_beyond_those_A": 3.03, "Voronoi_volume_A3": 19.0, "Bader_charge_e": 0.74}, "top_over_its_two_ends_eV": {"r²SCAN": [0.83, 0.83]}, "top_over_the_lowest_form_eV": {"r²SCAN": 0.83}}, {"hop": 2, "between_forms": ["A", "B"], "atoms_that_move_A": [["Si", 2.52]], "Si_at_the_top": {"neighbours_A": {"Ni": [2.14, 2.15]}, "next_atom_beyond_those_A": 2.76, "Voronoi_volume_A3": 17.5, "Bader_charge_e": 0.61}, "top_over_its_two_ends_eV": {"r²SCAN": [1.49, 0.98]}, "top_over_the_lowest_form_eV": {"r²SCAN": 1.49}}], "lowest_route_in_any_direction": {"hops_in_a_repeat": 6, "repeat_A": 3.8, "highest_hop": 2, "migration_barrier_eV": {"r²SCAN": 1.49, "PBEsol": 1.35, "RPBE": 1.29}}}], "at_the_boundary": [{"defect": "Sn in place of Si, with one Si vacancy", "searched": {"PET-MAD": {"starts": 538, "forms": 172, "paths": 243}, "r²SCAN": {"forms": 38, "paths": 18, "further_tops_looked_at": 11}}, "forms": [{"form": "A", "Sn": {"height_A": 0.0, "neighbours_A": {"Ni": [2.56, 2.68, 2.68, 2.72, 2.72], "Si": [2.78, 2.95, 2.97, 2.98, 3.0, 3.01, 3.27, 3.28]}, "next_atom_beyond_those_A": 3.91, "Voronoi_volume_A3": 18.3, "from_the_nearest_Si_site_A": 0.6, "Bader_charge_e": 0.64}, "emptiest_Si_site_before_it_was_emptied": {"height_A": 0.0, "neighbours_A": {"Ni": [2.37, 2.37, 2.4], "Si": [2.4, 2.45, 2.66, 2.66]}, "next_atom_beyond_those_A": 3.23, "Voronoi_volume_A3": 14.8}, "nearest_atom_to_that_site_now_A": 1.69, "Sn_to_that_A": 3.22, "host_atoms_well_off_their_sites": 1, "over_the_lowest_form_eV": {"r²SCAN": 0.0}}, {"form": "B", "Sn": {"height_A": 1.23, "neighbours_A": {"Ni": [2.46, 2.54, 2.57, 2.62], "Si": [2.63, 2.85, 2.86, 2.87]}, "next_atom_beyond_those_A": 3.18, "Voronoi_volume_A3": 18.3, "from_the_nearest_Si_site_A": 0.21, "Bader_charge_e": 0.55}, "emptiest_Si_site_before_it_was_emptied": {"height_A": 0.0, "neighbours_A": {"Ni": [2.37, 2.37, 2.4], "Si": [2.4, 2.45, 2.66, 2.66]}, "next_atom_beyond_those_A": 3.23, "Voronoi_volume_A3": 14.8}, "nearest_atom_to_that_site_now_A": 1.64, "Sn_to_that_A": 3.17, "host_atoms_well_off_their_sites": 4, "over_the_lowest_form_eV": {"r²SCAN": 0.76}}, {"form": "C", "Sn": {"height_A": 0.09, "neighbours_A": {"Ni": [2.56, 2.71, 2.72, 2.74, 2.8], "Si": [2.84, 2.9, 2.93, 2.94, 3.04, 3.21]}, "next_atom_beyond_those_A": 3.41, "Voronoi_volume_A3": 19.3, "from_the_nearest_Si_site_A": 0.64, "Bader_charge_e": 0.59}, "emptiest_Si_site_before_it_was_emptied": {"height_A": 1.33, "neighbours_A": {"Ni": [2.34, 2.35, 2.38, 2.41], "Si": [2.6, 2.66, 2.66, 2.74, 2.76]}, "next_atom_beyond_those_A": 3.23, "Voronoi_volume_A3": 14.8}, "nearest_atom_to_that_site_now_A": 2.34, "Sn_to_that_A": 2.76, "host_atoms_well_off_their_sites": 2, "over_the_lowest_form_eV": {"r²SCAN": 0.93}}, {"form": "D", "Sn": {"height_A": 1.92, "neighbours_A": {"Ni": [2.44, 2.45, 2.6, 2.64], "Si": [2.74, 2.83, 2.84, 2.91, 3.07]}, "next_atom_beyond_those_A": 3.57, "Voronoi_volume_A3": 19.0, "from_the_nearest_Si_site_A": 0.37, "Bader_charge_e": 0.57}, "emptiest_Si_site_before_it_was_emptied": {"height_A": 1.33, "neighbours_A": {"Ni": [2.34, 2.35, 2.38, 2.41], "Si": [2.6, 2.66, 2.66, 2.74, 2.76]}, "next_atom_beyond_those_A": 3.23, "Voronoi_volume_A3": 14.8}, "nearest_atom_to_that_site_now_A": 2.24, "Sn_to_that_A": 2.24, "over_the_lowest_form_eV": {"r²SCAN": 1.92}}, {"form": "E", "Sn": {"height_A": 2.79, "neighbours_A": {"Ni": [2.48, 2.5, 2.54, 2.65], "Si": [2.74, 2.83, 2.84, 3.0, 3.11]}, "next_atom_beyond_those_A": 3.23, "Voronoi_volume_A3": 18.3, "from_the_nearest_Si_site_A": 0.41, "Bader_charge_e": 0.59}, "emptiest_Si_site_before_it_was_emptied": {"height_A": 2.09, "neighbours_A": {"Ni": [2.33, 2.34, 2.36, 2.38], "Si": [2.54, 2.6, 2.71, 2.74, 2.76, 2.85]}, "next_atom_beyond_those_A": 3.77, "Voronoi_volume_A3": 14.1}, "nearest_atom_to_that_site_now_A": 2.26, "Sn_to_that_A": 2.51, "over_the_lowest_form_eV": {"r²SCAN": 2.07}}, {"form": "F", "Sn": {"height_A": 2.13, "neighbours_A": {"Ni": [2.44, 2.5, 2.56, 2.62], "Si": [2.64, 2.73, 2.83, 2.84, 2.93]}, "next_atom_beyond_those_A": 3.61, "Voronoi_volume_A3": 17.9, "from_the_nearest_Si_site_A": 0.25, "Bader_charge_e": 0.55}, "emptiest_Si_site_before_it_was_emptied": {"height_A": 3.06, "neighbours_A": {"Ni": [2.25, 2.29, 2.37, 2.38], "Si": [2.56, 2.66, 2.69, 2.76, 2.85]}, "next_atom_beyond_those_A": 3.28, "Voronoi_volume_A3": 14.5}, "nearest_atom_to_that_site_now_A": 2.36, "Sn_to_that_A": 2.61, "over_the_lowest_form_eV": {"r²SCAN": 2.22}}, {"form": "G", "Sn": {"height_A": 2.01, "neighbours_A": {"Ni": [2.47, 2.5, 2.51, 2.51], "Si": [2.66, 2.7, 2.79, 2.83, 2.88, 2.89]}, "next_atom_beyond_those_A": 3.81, "Voronoi_volume_A3": 16.0, "from_the_nearest_Si_site_A": 0.11, "Bader_charge_e": 0.53}, "emptiest_Si_site_before_it_was_emptied": {"height_A": 2.09, "neighbours_A": {"Ni": [2.33, 2.34, 2.36, 2.38], "Si": [2.54, 2.6, 2.71, 2.74, 2.76, 2.85]}, "next_atom_beyond_those_A": 3.77, "Voronoi_volume_A3": 14.1}, "nearest_atom_to_that_site_now_A": 2.3, "Sn_to_that_A": 3.75, "over_the_lowest_form_eV": {"r²SCAN": 2.65}}], "main_hops": [{"hop": 1, "between_forms": ["B", "C"], "atoms_that_move_A": [["Sn", 2.67], ["Si", 1.53], ["Si", 1.26], ["Si", 1.18], ["Si", 1.13], ["Si", 1.04]], "Sn_at_the_top": {"height_A": 0.72, "neighbours_A": {"Ni": [2.42, 2.43, 2.75], "Si": [2.62, 2.74, 2.79, 2.88, 2.91]}, "next_atom_beyond_those_A": 3.23, "Voronoi_volume_A3": 18.4, "Bader_charge_e": 0.63}, "top_over_its_two_ends_eV": {"r²SCAN": [1.36, 1.19]}, "top_over_the_lowest_form_eV": {"r²SCAN": 2.12}}, {"hop": 2, "between_forms": ["one that isn't listed", "one that isn't listed"], "atoms_that_move_A": [["Sn", 2.4], ["Si", 1.09]], "Sn_at_the_top": {"height_A": 0.72, "neighbours_A": {"Ni": [2.42, 2.43, 2.74], "Si": [2.62, 2.74, 2.79, 2.88, 2.91]}, "next_atom_beyond_those_A": 3.22, "Voronoi_volume_A3": 18.4, "Bader_charge_e": 0.63}, "top_over_the_lowest_form_eV": {"r²SCAN": 2.13}}, {"hop": 3, "between_forms": ["E", "F"], "atoms_that_move_A": [["Sn", 2.27]], "Sn_at_the_top": {"height_A": 2.25, "neighbours_A": {"Ni": [2.36, 2.38]}, "next_atom_beyond_those_A": 2.75, "Voronoi_volume_A3": 19.4, "Bader_charge_e": 0.68}, "top_over_its_two_ends_eV": {"r²SCAN": [0.88, 0.73]}, "top_over_the_lowest_form_eV": {"r²SCAN": 2.95}}, {"hop": 4, "between_forms": ["D", "G"], "atoms_that_move_A": [["Si", 2.56]], "Si_at_the_top": {"height_A": 1.89, "neighbours_A": {"Ni": [2.16, 2.18]}, "next_atom_beyond_those_A": 2.5, "Voronoi_volume_A3": 17.2, "Bader_charge_e": 0.52}, "top_over_its_two_ends_eV": {"r²SCAN": [1.24, 0.51]}, "top_over_the_lowest_form_eV": {"r²SCAN": 3.16}}], "lowest_route_along_[1-10]": {"highest_hop": 2, "migration_barrier_eV": {"r²SCAN": 2.13, "PBEsol": 2.02, "RPBE": 1.86}}, "lowest_route_along_[33-2]": {"hops_in_a_repeat": 26, "repeat_A": {"[1-10]": 1.9, "[33-2]": 6.32}, "highest_hop": 4, "migration_barrier_eV": {"r²SCAN": 3.16, "PBEsol": 2.94, "RPBE": 2.7}}}], "result": {"in the perfect crystal": {"migration_barrier_eV": {"r²SCAN": 1.49, "PBEsol": 1.35, "RPBE": 1.29}}, "along [1-10]": {"migration_barrier_eV": {"r²SCAN": 2.13, "PBEsol": 2.02, "RPBE": 1.86}}, "along [33-2]": {"migration_barrier_eV": {"r²SCAN": 3.16, "PBEsol": 2.94, "RPBE": 2.7}}, "segregation_energy_eV_negative_if_bound": {"r²SCAN": -1.46, "PBEsol": -1.53, "RPBE": -1.53}, "easiest_top_over_the_lowest_state_in_the_perfect_crystal_eV": {"r²SCAN": 0.67, "PBEsol": 0.49, "RPBE": 0.33}, "easiest_direction_less_the_perfect_crystal_eV": {"r²SCAN": 0.64, "PBEsol": 0.67, "RPBE": 0.56}, "agreement": "The methods agree on the sign. In r²SCAN, PBEsol and RPBE the migration barrier is higher along the boundary. They span 0.11 eV, or 16% of the largest.", "with_the_segregation_energy_counted": {"about": "That difference plus the segregation energy is the change in the activation energy of the flux that this defect carries, while it's dilute and in equilibrium with the perfect crystal. A strongly bound one soon fills its sites, and then gains less. Another defect may carry more.", "easiest_direction_less_the_perfect_crystal_eV": {"r²SCAN": -0.82, "PBEsol": -0.86, "RPBE": -0.96}, "agreement": "The methods agree on the sign. In r²SCAN, PBEsol and RPBE that flux has a lower activation energy along the boundary. They span 0.14 eV, or 15% of the largest."}, "log10_rates": {"about": "The common logarithm of (kT/h) exp(−E/kT), per second, with that migration barrier as E. The prefactor is assumed, and entropies and correlation are left out, so it may be off by a few powers of ten. It's for a defect that is already there.", "at_100_C": {"easiest direction": {"r²SCAN": -15.9, "PBEsol": -14.4, "RPBE": -12.2, "spread": 3.7}, "perfect crystal": {"r²SCAN": -7.2, "PBEsol": -5.3, "RPBE": -4.5, "spread": 2.7}}, "at_400_C": {"easiest direction": {"r²SCAN": -2.8, "PBEsol": -2.0, "RPBE": -0.8, "spread": 2.0}, "perfect crystal": {"r²SCAN": 2.0, "PBEsol": 3.0, "RPBE": 3.5, "spread": 1.5}}}}, "structures": {"of": "Sn in place of Si, with one Si vacancy, at the boundary, relaxed in r²SCAN", "cell_A": [[5.7128, -6.3158, 0.0], [5.7128, 6.3158, 0.0], [0.0, 0.0, 23.3645]], "boundary_at_z_A": 11.68, "symbols": "Ni Ni Ni Ni Ni Ni Ni Ni Ni Si Si Si Si Si Si Si Si Si Si Si Si Ni Ni Ni Ni Ni Ni Ni Ni Ni Ni Ni Ni Ni Ni Ni Ni Ni Ni Ni Ni Ni Ni Ni Ni Ni Ni Ni Ni Ni Ni Ni Ni Ni Si Si Si Si Si Si Si Si Si Si Si Si Si Si Si Si Si Si Si Si Si Si Si Si Si Si Si Si Si Si Si Si Si Si Si Si Si Si Si Si Si Si Si Si Si Si Si Si Si Si Si Si Si Si Si Si Si Si Si Si Si Si Si Si Si Si Si Si Si Si Sn", "lowest_form_A": [[1.74, 0.5, 0.0], [1.96, 3.96, 1.94], [1.96, 3.96, 21.42], [5.55, 0.5, 0.0], [5.77, 3.96, 1.94], [5.77, 3.96, 21.42], [9.36, 0.5, 0.0], [9.58, 3.96, 1.94], [9.58, 3.96, 21.42], [1.29, 2.95, 0.0], [3.23, 4.45, 0.0], [5.58, 6.23, 1.33], [5.58, 6.23, 22.03], [5.1, 2.95, 0.0], [7.04, 4.45, 0.0], [9.38, 6.23, 1.33], [9.38, 6.23, 22.03], [8.91, 2.95, 0.0], [10.85, 4.45, 0.0], [13.19, 6.23, 1.33], [13.19, 6.23, 22.03], [3.79, 1.08, 3.35], [3.81, 4.6, 5.15], [1.89, 1.72, 6.52], [1.9, 5.26, 8.33], [3.7, 2.35, 9.69], [3.88, 5.61, 11.68], [3.7, 2.35, 13.68], [1.9, 5.26, 15.04], [1.88, 1.71, 16.84], [3.81, 4.6, 18.22], [3.79, 1.08, 20.02], [7.6, 1.09, 3.37], [7.62, 4.6, 5.14], [5.69, 1.73, 6.56], [5.72, 5.22, 8.34], [7.6, 2.35, 9.79], [7.7, 5.73, 11.68], [7.6, 2.35, 13.57], [5.72, 5.22, 15.03], [5.69, 1.72, 16.8], [7.62, 4.59, 18.22], [7.6, 1.09, 20.0], [11.4, 1.08, 3.35], [11.43, 4.6, 5.14], [9.52, 1.72, 6.57], [9.53, 5.2, 8.34], [11.49, 2.39, 9.77], [11.43, 5.88, 11.68], [11.49, 2.39, 13.6], [9.53, 5.19, 15.03], [9.52, 1.72, 16.8], [11.43, 4.6, 18.22], [11.4, 1.08, 20.02], [1.86, 1.62, 2.09], [3.84, 3.44, 3.07], [1.9, 5.13, 3.86], [1.89, 0.53, 4.57], [3.8, 2.29, 5.36], [1.9, 4.04, 6.32], [3.82, 5.78, 7.13], [3.78, 1.16, 7.81], [1.88, 2.94, 8.56], [3.81, 4.66, 9.58], [-0.01, 0.08, 10.4], [4.34, 3.29, 11.68], [-0.02, 0.08, 12.96], [3.81, 4.66, 13.78], [1.87, 2.93, 14.81], [3.78, 1.15, 15.56], [3.81, 5.78, 16.24], [1.9, 4.04, 17.05], [3.79, 2.29, 18.01], [1.89, 0.53, 18.8], [1.9, 5.13, 19.5], [3.84, 3.44, 20.3], [1.86, 1.62, 21.27], [5.68, 1.62, 2.09], [7.65, 3.44, 3.07], [5.71, 5.13, 3.87], [5.7, 0.54, 4.58], [7.61, 2.29, 5.38], [5.72, 4.03, 6.34], [7.62, 5.77, 7.13], [7.61, 1.2, 7.84], [5.7, 2.87, 8.66], [7.61, 4.69, 9.62], [3.85, 0.11, 10.35], [6.28, 1.87, 11.68], [8.35, 3.42, 11.68], [3.85, 0.11, 13.01], [7.61, 4.69, 13.75], [5.69, 2.87, 14.7], [7.61, 1.2, 15.52], [7.62, 5.77, 16.24], [5.72, 4.03, 17.02], [7.6, 2.29, 17.98], [5.69, 0.54, 18.78], [5.71, 5.13, 19.49], [7.65, 3.44, 20.3], [5.67, 1.62, 21.27], [9.48, 1.62, 2.09], [11.45, 3.44, 3.06], [9.52, 5.13, 3.87], [9.51, 0.54, 4.59], [11.41, 2.29, 5.36], [9.53, 4.02, 6.34], [11.42, 5.78, 7.12], [11.43, 1.18, 7.85], [9.53, 2.86, 8.68], [11.46, 4.73, 9.63], [7.72, 0.06, 10.4], [10.76, 3.43, 11.68], [7.72, 0.06, 12.96], [11.46, 4.73, 13.73], [9.52, 2.86, 14.69], [11.43, 1.18, 15.51], [11.42, 5.78, 16.24], [9.53, 4.02, 17.02], [11.4, 2.29, 18.01], [9.51, 0.54, 18.78], [9.52, 5.13, 19.5], [11.45, 3.44, 20.3], [9.47, 1.62, 21.27], [1.89, 1.96, 11.68]], "top_of_the_easiest_route_A": [[1.74, 0.5, 0.0], [1.96, 3.96, 1.94], [1.96, 3.96, 21.42], [5.55, 0.5, 0.0], [5.77, 3.96, 1.94], [5.77, 3.96, 21.42], [9.36, 0.5, 0.0], [9.58, 3.96, 1.94], [9.58, 3.96, 21.42], [1.29, 2.95, 0.0], [3.23, 4.45, 0.0], [5.58, 6.23, 1.33], [5.58, 6.23, 22.03], [5.1, 2.95, 0.0], [7.04, 4.45, 0.0], [9.38, 6.23, 1.33], [9.38, 6.23, 22.03], [8.91, 2.95, 0.0], [10.85, 4.45, 0.0], [13.19, 6.23, 1.33], [13.19, 6.23, 22.03], [3.79, 1.1, 3.34], [3.8, 4.63, 5.13], [1.89, 1.73, 6.47], [1.88, 5.3, 8.28], [3.61, 2.29, 9.73], [3.71, 5.48, 11.77], [3.7, 2.29, 13.71], [1.89, 5.23, 15.11], [1.89, 1.69, 16.84], [3.81, 4.59, 18.23], [3.79, 1.08, 20.02], [7.58, 1.1, 3.36], [7.6, 4.62, 5.12], [5.67, 1.75, 6.57], [5.68, 5.2, 8.32], [7.6, 2.3, 9.81], [7.78, 5.72, 11.77], [7.6, 2.33, 13.6], [5.71, 5.21, 15.04], [5.7, 1.72, 16.82], [7.62, 4.58, 18.23], [7.61, 1.08, 20.0], [11.39, 1.1, 3.34], [11.41, 4.62, 5.11], [9.5, 1.75, 6.53], [9.48, 5.24, 8.3], [11.47, 2.62, 9.56], [11.42, 5.9, 11.72], [11.6, 2.35, 13.54], [9.55, 5.16, 15.06], [9.54, 1.7, 16.78], [11.42, 4.58, 18.26], [11.4, 1.08, 20.02], [1.86, 1.63, 2.09], [3.84, 3.45, 3.06], [1.89, 5.15, 3.85], [1.88, 0.54, 4.54], [3.8, 2.31, 5.34], [1.89, 4.06, 6.28], [3.82, 5.82, 7.13], [3.75, 1.18, 7.8], [1.92, 2.97, 8.49], [3.78, 4.62, 9.58], [2.08, 1.74, 12.01], [4.18, 3.22, 11.7], [0.06, -0.04, 12.91], [3.79, 4.6, 13.86], [1.89, 2.91, 14.83], [3.8, 1.12, 15.6], [3.82, 5.77, 16.26], [1.9, 4.01, 17.09], [3.8, 2.28, 18.02], [1.89, 0.51, 18.81], [1.9, 5.13, 19.51], [3.84, 3.43, 20.31], [1.86, 1.62, 21.27], [5.67, 1.63, 2.08], [7.64, 3.44, 3.06], [5.7, 5.14, 3.86], [5.68, 0.56, 4.58], [7.58, 2.31, 5.36], [5.7, 4.05, 6.33], [7.57, 5.79, 7.12], [7.59, 1.22, 7.8], [5.65, 2.88, 8.71], [7.55, 4.73, 9.64], [3.78, 0.1, 10.36], [6.21, 1.91, 11.73], [8.26, 3.45, 11.72], [3.86, 0.09, 13.08], [7.63, 4.65, 13.82], [5.7, 2.85, 14.72], [7.62, 1.18, 15.55], [7.62, 5.74, 16.26], [5.72, 4.02, 17.04], [7.63, 2.28, 17.99], [5.7, 0.53, 18.8], [5.72, 5.12, 19.5], [7.65, 3.43, 20.3], [5.68, 1.62, 21.27], [9.47, 1.63, 2.09], [11.45, 3.44, 3.06], [9.5, 5.15, 3.85], [9.5, 0.56, 4.57], [11.4, 2.31, 5.35], [9.51, 4.06, 6.28], [11.39, 5.81, 7.08], [11.43, 1.18, 7.83], [9.44, 2.94, 8.55], [11.4, 4.86, 9.56], [7.58, -0.03, 10.38], [11.25, 3.54, 11.64], [7.66, 0.03, 13.06], [11.46, 4.7, 13.8], [9.57, 2.83, 14.67], [11.44, 1.16, 15.47], [11.42, 5.77, 16.3], [9.54, 3.99, 17.05], [11.41, 2.27, 18.01], [9.52, 0.53, 18.78], [9.52, 5.12, 19.51], [11.46, 3.42, 20.32], [9.48, 1.62, 21.27], [-1.52, 1.39, 10.96]]}, "run_times": ["search for forms and paths on the learned potential PET-MAD (125 atoms): 2,405 s on 16 vCPUs (Intel Xeon).", "r²SCAN relaxations of forms, paths and saddles in the DFT code, 15 runs (125 atoms): 10 to 172 s each on one H100.", "force constants on the learned potential PET-MAD, from which DFT's optimiser starts, 13 runs (125 atoms): 35 to 239 s each on 8 vCPUs (AMD EPYC, Intel Xeon).", "search for forms and paths on the learned potential PET-MAD, 15 runs (95 to 125 atoms): 3 to 581 s each on 8 vCPUs (AMD EPYC, Intel Xeon).", "r²SCAN single point, with a search for lower electronic states, in the DFT code, 11 runs (125 atoms): 29 to 46 s each on one H100.", "PBEsol stresses of the perfect crystal, for its lattice, in the DFT code (3 atoms): 6 s on 16 vCPUs (AMD EPYC).", "PBEsol single point, with a search for lower electronic states, in the DFT code, 8 runs (95 to 126 atoms): 201 to 422 s each on 8 vCPUs (AMD EPYC, AMD EPYC 9755).", "RPBE stresses of the perfect crystal, for its lattice, in the DFT code (3 atoms): 6 s on 16 vCPUs (AMD EPYC).", "RPBE single point, with a search for lower electronic states, in the DFT code, 8 runs (95 to 126 atoms): 197 to 442 s each on 8 vCPUs (AMD EPYC, AMD EPYC 9755).", "r²SCAN single point, with a search for lower electronic states, in the DFT code (126 atoms): 26 s on one H200.", "r²SCAN relaxations of forms, paths and saddles in the DFT code, 3 runs (95 atoms): 199 to 477 s each on 8 vCPUs (AMD EPYC 9755).", "r²SCAN single point, with a search for lower electronic states, in the DFT code, 5 runs (95 to 96 atoms): 458 to 610 s each on 8 vCPUs (AMD EPYC, AMD EPYC 9755)."]}